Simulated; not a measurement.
{"formula": "BiCu3Se4", "space_group": "Pmn2_1", "property": "phonon spectrum", "method": {"name": "harmonic phonons by finite displacements in r²SCAN", "program": "The DFT code for the forces and phonopy 4.13 for the interpolation, with our own scripts for the force constants and sums", "known_error": "In our tests on crystals that r²SCAN makes metals without moments, the entropy at 298 K was typically 2% from the measured one and at worst 13% too low (13 crystals), the highest optical frequency at Γ, without any longitudinal shift, typically 4% and at worst 14% (14), and the zone's boundary wasn't tested."}, "notes": ["The force constants are from frozen waves at 8 distinct wavevectors, on a superlattice that is at least 13 Å across. The softest waves were calculated again with more k-points.", "The electrons are smeared by 0.15 eV, which weakens any anomaly that comes from the Fermi surface.", "The sums over the modes are given whether or not the crystal survives to each temperature, and leave out anharmonicity, thermal expansion and the electrons' part.", "The k-points can move a metal's low modes far: in our tests a denser mesh raised one by half in one metal, and made a large imaginary one real in another.", "An instability that the Fermi surface causes between the calculated wavevectors could be missed, as could a weak one to a uniform strain.", "The Debye temperature is that of a Debye spectrum with the same mean frequency, and can lie far from the usual one, which rests on the sound waves.", "The dispersion's lines are in the reciprocal axes of the conventional cell, and run from Γ up to the wave that doubles the primitive cell. A point with * is interpolated, which is least sure for the lowest branches, and can make a real mode imaginary.", "Wavevectors q are in the reciprocal axes of the conventional cell.", "The vibrations are calculated without spin–orbit coupling, which can shift them with such heavy atoms."], "structure": {"cell": {"a": 8.025, "b": 6.895, "c": 6.744}, "sites": [["Bi", "2a", 0, 0.1674, 0], ["Cu", "2a", 0, 0.8248, 0.4987], ["Cu", "4b", 0.2493, 0.3325, 0.4941], ["Se", "2a", 0, 0.1591, 0.4188], ["Se", "2a", 0, 0.7942, 0.8508], ["Se", "4b", 0.2225, 0.6481, 0.3466]], "relaxed_in": "r²SCAN", "starting_structure": "a guess, made by putting other elements into another crystal's structure, and relaxing or resizing it with learned potentials"}, "values": {"has_imaginary_modes": false, "highest_frequency_cm-1": 210, "optical_frequencies_at_gamma_cm-1": [27, 32, 46, 46, 50, 54, 60, 60, 64, 67, 69, 70, 79, 80, 115, 118, 123, 136, 139, 145, 147, 149, 154, 156, 156, 158, 161, 162, 169, 172, 179, 180, 180, 181, 190, 194, 194, 195, 197, 198, 199, 200, 200, 209, 210], "frequencies_at_zone_boundary_cm-1": {"q = (0, 1/2, 1/2)": [21, 21, 27, 27, 34, 34, 47, 47, 57, 57, 58, 58, 61, 61, 62, 62, 108, 108, 116, 116, 135, 135, 140, 140, 153, 153, 154, 154, 156, 156, 167, 167, 182, 182, 184, 184, 186, 186, 190, 190, 194, 194, 197, 197, 201, 201, 208, 208], "q = (0, 1/2, 0)": [22, 22, 29, 29, 34, 40, 44, 46, 51, 57, 64, 68, 68, 70, 75, 79, 85, 86, 121, 128, 135, 141, 143, 146, 149, 152, 153, 154, 157, 157, 164, 165, 177, 179, 183, 183, 187, 187, 191, 195, 196, 197, 197, 197, 201, 203, 206, 208], "q = (0, 0, 1/2)": [23, 23, 26, 26, 35, 35, 45, 45, 54, 54, 59, 59, 67, 67, 69, 69, 90, 90, 133, 133, 137, 137, 144, 144, 150, 150, 155, 155, 160, 160, 167, 167, 179, 179, 184, 184, 185, 185, 193, 193, 194, 194, 199, 199, 199, 199, 210, 210], "q = (1/2, 0, 0)": [25, 25, 33, 33, 41, 41, 53, 53, 63, 63, 68, 68, 73, 73, 74, 74, 80, 80, 126, 126, 136, 136, 140, 140, 148, 148, 156, 156, 159, 159, 161, 161, 178, 178, 179, 179, 188, 188, 194, 194, 196, 196, 198, 198, 204, 204, 209, 209], "q = (1/2, 0, 1/2)": [26, 26, 35, 35, 41, 41, 51, 51, 58, 58, 58, 58, 71, 71, 72, 72, 103, 103, 111, 111, 139, 139, 142, 142, 146, 146, 156, 156, 157, 157, 161, 161, 180, 180, 182, 182, 190, 190, 190, 190, 195, 195, 197, 197, 203, 203, 210, 210], "q = (1/2, 1/2, 0)": [31, 31, 38, 38, 44, 44, 51, 51, 56, 56, 64, 64, 75, 75, 79, 79, 98, 98, 109, 109, 136, 136, 146, 146, 148, 148, 154, 154, 158, 158, 160, 160, 179, 179, 181, 181, 189, 189, 192, 192, 196, 196, 200, 200, 203, 203, 207, 207], "q = (1/2, 1/2, 1/2)": [31, 31, 36, 36, 43, 43, 55, 55, 57, 57, 60, 60, 62, 62, 66, 66, 118, 118, 123, 123, 124, 124, 133, 133, 142, 142, 154, 154, 156, 156, 163, 163, 180, 180, 188, 188, 188, 188, 191, 191, 192, 192, 198, 198, 201, 201, 208, 208]}, "dispersion_cm-1": {"(ζ, 0, 0)": {"ζ = 0": [0, 0, 0, 27, 32, 46, 46, 51, 55, 60, 60, 64, 67, 69, 70, 79, 80, 115, 118, 123, 136, 139, 145, 147, 149, 154, 156, 156, 158, 161, 162, 169, 172, 179, 180, 180, 181, 190, 194, 194, 195, 197, 197, 199, 200, 200, 209, 210], "ζ = 1/4*": [13, 15, 33, 34, 35, 44, 49, 54, 57, 57, 61, 66, 68, 70, 71, 77, 80, 101, 123, 128, 132, 138, 141, 147, 148, 149, 154, 156, 158, 161, 162, 165, 176, 179, 179, 181, 183, 191, 194, 194, 195, 196, 198, 198, 202, 203, 209, 210], "ζ = 1/2": [25, 25, 33, 33, 41, 41, 53, 53, 63, 63, 68, 68, 73, 73, 74, 74, 80, 80, 126, 126, 136, 136, 140, 140, 148, 148, 156, 156, 159, 159, 161, 161, 178, 178, 179, 179, 188, 188, 194, 194, 196, 196, 198, 198, 204, 204, 209, 209]}, "(0, ζ, 0)": {"ζ = 0": [0, 0, 0, 27, 32, 46, 46, 51, 55, 60, 60, 64, 67, 69, 70, 79, 80, 115, 118, 123, 136, 139, 145, 147, 149, 154, 156, 156, 158, 161, 162, 169, 172, 179, 180, 180, 181, 190, 194, 194, 195, 197, 197, 199, 200, 200, 209, 210], "ζ = 1/4*": [14, 15, 28, 36, 38, 41, 48, 49, 53, 56, 57, 62, 63, 68, 71, 77, 81, 112, 118, 123, 135, 140, 145, 146, 150, 152, 155, 155, 157, 159, 163, 166, 174, 179, 182, 182, 184, 189, 193, 194, 196, 196, 197, 199, 201, 202, 208, 209], "ζ = 1/2": [22, 22, 29, 29, 34, 40, 44, 46, 51, 57, 64, 68, 68, 70, 75, 79, 85, 86, 121, 128, 135, 141, 143, 146, 149, 152, 153, 154, 157, 157, 164, 165, 177, 179, 183, 183, 187, 187, 191, 195, 196, 197, 197, 197, 201, 203, 206, 208]}, "(0, 0, ζ)": {"ζ = 0": [0, 0, 0, 27, 32, 46, 46, 51, 55, 60, 60, 64, 67, 69, 70, 79, 80, 115, 118, 123, 136, 139, 145, 147, 149, 154, 156, 156, 158, 161, 162, 169, 172, 179, 180, 180, 181, 190, 194, 194, 195, 197, 197, 199, 200, 200, 209, 210], "ζ = 1/4*": [14, 15, 25, 31, 40, 42, 46, 46, 52, 56, 57, 60, 65, 68, 70, 72, 74, 118, 121, 128, 137, 140, 142, 145, 148, 153, 154, 156, 158, 162, 164, 169, 174, 180, 182, 182, 182, 188, 193, 194, 195, 196, 198, 199, 199, 200, 209, 210], "ζ = 1/2": [23, 23, 26, 26, 35, 35, 45, 45, 54, 54, 59, 59, 67, 67, 69, 69, 90, 90, 133, 133, 137, 137, 144, 144, 150, 150, 155, 155, 160, 160, 167, 167, 179, 179, 184, 184, 185, 185, 193, 193, 194, 194, 199, 199, 199, 199, 210, 210]}}, "density_of_states": {"bin_width_cm-1": 20, "percent_of_modes": [1, 10, 12, 12, 2, 3, 8, 15, 8, 22, 8]}, "mean_frequency_cm-1": 128, "mean_frequency_by_element_cm-1": {"Bi": 80, "Cu": 130, "Se": 138}, "debye_temperature_of_the_mean_frequency_K": 245, "widest_gap_cm-1": 0, "zero_point_energy_meV_per_atom": 23.8, "vibrational_free_energy_meV_per_atom": {"50 K": 22, "100 K": 16, "200 K": -11, "298 K": -49, "600 K": -209, "1000 K": -481}, "vibrational_entropy_J_per_K_mol_atoms": {"50 K": 7.6, "100 K": 17.7, "200 K": 32.3, "298 K": 41.7, "600 K": 58.8, "1000 K": 71.4}, "isochoric_heat_capacity_J_per_K_mol_atoms": {"50 K": 10.5, "100 K": 18.4, "200 K": 22.9, "298 K": 24.0, "600 K": 24.7, "1000 K": 24.9}, "isochoric_specific_heat_at_298_K_J_per_g_K": 0.268, "mean_on_site_force_constant_N_per_m": {"Bi": 114, "Cu": 76, "Se": 105}, "rms_displacement_along_one_axis_at_298_K_Å": {"Bi": 0.139, "Cu": 0.141, "Se": 0.138}, "rms_displacement_along_one_axis_at_0_K_Å": {"Bi": 0.04, "Cu": 0.053, "Se": 0.048}, "rms_displacement_by_axis_at_298_K_Å": {"Bi": {"a": 0.146, "b": 0.143, "c": 0.127}, "Cu": {"a": 0.143, "b": 0.142, "c": 0.139}, "Se": {"a": 0.142, "b": 0.138, "c": 0.135}}}, "ground_state": {"method": "r²SCAN", "program": "dft", "energy_above_hull_meV_per_atom": 47, "magnetic_order": "none"}, "notes_on_the_results": {"notes": ["The zone's boundary is listed only where a wave doubles the cell. The softest mode there has 50% of its kinetic energy on Se, 31% on Bi and 19% on Cu, and moves the atoms mostly along a.", "The spectrum has no gap wider than 6 cm⁻¹.", "The remaining notes are on the crystal's structure and ground state.", "Another structure of this formula, one built by analogy with a form of Cu₃SbSe₄, in space group I-42m, lies 9 meV per atom below the crystal."]}, "run_times": {"this_property": ["r²SCAN single point (16 atoms, 128 k-points): 2.3 min on 4 vCPUs (Intel Xeon).", "r²SCAN single point, 192 runs: from 23 s (16 atoms, 128 k-points) to 12 min (32 atoms, 128 k-points) on 16 vCPUs, summing to 11 h.", "phonopy, phonon spectrum and thermal properties from given force constants (16 atoms): 1 s on 4 vCPUs (AMD EPYC).", "phonopy, phonon density of states from given force constants (16 atoms): 1 s on 4 vCPUs (AMD EPYC).", "phonopy, phonon dispersion from given force constants (16 atoms): 1 s on 4 vCPUs (AMD EPYC).", "Together these used 178 vCPU-hours."]}}